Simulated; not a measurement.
{"formula": "AsAtO5", "space_group": "Cc", "property": "orbital make-up of the electronic states", "method": {"name": "r²SCAN, with Löwdin's projections of the states", "program": "our DFT code", "known_error": "In our tests on 61 crystals, our DFT code and VASP agreed within 0.05 eV on a centre and 1 point on a share nine times in ten, but another choice of orbitals often changes a share by 10 to 60% of itself, and typically moves a centre by 0.1 eV, or by 0.3 for an early metal's d and 0.7 for a metal's p."}, "notes": ["Our DFT code projects the states on free atoms' orbitals, made orthogonal by Löwdin's method, and our own script averages over energy, so counts and shares are approximate.", "A shell's centre is the mean energy of the middle 80% of its filled states, over all its element's atoms, and its marks are the means around their 10% and 90% points. Its count includes its share of the bonds, so a formally empty shell has one too.", "What a shell has below the lowest energy that is counted, as in the 2s bands of N, O and F, is left out, so its count can be short.", "Energies are from the valence-band top, and states are counted down to −12 eV, or −17 for As 4s. A shell may have gaps between its marks, so its centre is a mean and needn't be a level. Weight in a distant band can pull a mark far out, and the centre too.", "The shares of the highest filled and the lowest empty state are means over any states that are degenerate with them. Those within 0.3 eV can differ, since a flatter band nearby can outweigh that state.", "The rest of the states lies in shells that aren't named, such as most elements' outer s, or in no orbital, as between the atoms.", "These states are calculated without spin–orbit coupling, which would split At 6p.", "The remaining notes are on the crystal's structure and ground state.", "Nearly all the compounds of At from which the hull is built are copies of like elements' compounds, so a missing competing phase is likelier than usual.", "Spin–orbit coupling, left out unless a result names it, is strong in At. In our r²SCAN tests it raised four astatides' formation energies by 0.2 eV per At atom, lowered KAtF₄'s by as much, and narrowed the astatides' gaps by up to 0.9 eV.", "The gap in r²SCAN is typically 20 to 30% too narrow, by our tests.", "With spin–orbit coupling a gap in r²SCAN is usually too narrow, so it needn't be nearer the real one than the gap without."], "structure": {"cell": {"a": 8.119, "b": 7.506, "c": 8.101, "beta": 118.29}, "sites": [["As", "4a", 0, 0.1449, 0], ["At", "4a", 0.2454, 0.2505, 0.7455], ["O", "4a", 0.0303, 0.3377, 0.5362], ["O", "4a", 0.1139, 0.2795, 0.9217], ["O", "4a", 0.1581, 0.0244, 0.1841], ["O", "4a", 0.3428, 0.4773, 0.3172], ["O", "4a", 0.3892, 0.2187, 0.5801]], "relaxed_in": "r²SCAN", "starting_structure": "a guess, made by putting other elements into another crystal's structure, with its cell estimated from like compounds, by learned potentials and a fit to DFT's volumes"}, "values": {"filled_shells": {"As 4s": {"electrons_per_atom": 0.5, "centre_eV": -9.09, "lower_mark_eV": -11.1, "upper_mark_eV": -5.8}, "As 4p": {"electrons_per_atom": 1.1, "centre_eV": -5.11, "lower_mark_eV": -7.0, "upper_mark_eV": -2.6}, "At 6p": {"electrons_per_atom": 1.9, "centre_eV": -5.59, "lower_mark_eV": -8.5, "upper_mark_eV": -2.1}, "O 2p": {"electrons_per_atom": 4.9, "centre_eV": -2.62, "lower_mark_eV": -6.4, "upper_mark_eV": -0.9}}, "shares_within_0.3_eV_of_the_valence_band_top_percent": {"O 2p": 79, "At 6p": 7, "As 4p": 1, "the rest": 14}, "shares_within_0.3_eV_of_the_conduction_band_bottom_percent": {"At 6p": 42, "O 2p": 26, "As 4s": 14, "As 4p": 1, "the rest": 17}, "shares_of_the_highest_filled_state_percent": {"O 2p": 78, "At 6p": 8, "As 4p": 1, "the rest": 14}, "shares_of_the_lowest_empty_state_percent": {"At 6p": 41, "O 2p": 26, "As 4s": 15, "As 4p": 1, "the rest": 17}}, "ground_state": {"method": "r²SCAN", "program": "our DFT code", "energy_above_hull_meV_per_atom": 0, "magnetic_order": "none"}, "run_times": {"this_property": ["Our DFT code, r²SCAN single point with density of states (14 atoms, 5×5×5 k-mesh, 11×11×11 k-mesh for the density of states): 37 s on 16 vCPUs (AMD EPYC)."]}}